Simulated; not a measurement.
{"formula": "Sr3ScIrO6", "space_group": "R-3c", "property": "phonon spectrum", "method": {"name": "harmonic phonons by finite displacements in r²SCAN", "program": "The DFT code for the forces and phonopy 4.13 for the interpolation, with our own scripts for the force constants and sums", "known_error": "In our tests of r²SCAN on insulators without moments, the highest optical frequency at Γ, without any longitudinal shift, was typically 1.3% from the measured one (91 crystals) and the entropy at 298 K 1.2% (62), with nine in ten within about 6 and 4%, but one soft polar mode was 30% too low."}, "notes": ["The force constants are from frozen waves at 4 distinct wavevectors, on a superlattice that is at least 13 Å across.", "The LO–TO splitting is from Born charges and ε∞ found by perturbation theory with r²SCAN.", "The optical frequencies at Γ are without the shift of the longitudinal modes.", "The sums over the modes are given whether or not the crystal survives to each temperature, and leave out anharmonicity and thermal expansion.", "An instability between the calculated wavevectors could be missed, as could a weak one to a uniform strain.", "The Debye temperature is that of a Debye spectrum with the same mean frequency, and can lie far from the usual one, which rests on the sound waves.", "The dispersion's lines are in the reciprocal axes of the conventional cell, and run from Γ up to the wave that doubles the primitive cell. A point with * is interpolated, which is least sure for the lowest branches, and can make a real mode imaginary. At ζ = 0 the longitudinal modes have their shift for that direction.", "Wavevectors q are in the reciprocal axes of the conventional cell.", "The values leave out spin–orbit coupling.", "The remaining notes are on the crystal's structure and ground state.", "In our tests on compounds of Rh, Ir, Pd, Pt or Au with oxygen or a halogen, the gap in r²SCAN was typically 30 to 50% narrower than HSE06's, which may itself be too wide.", "With spin–orbit coupling a gap in r²SCAN is usually too narrow, so it needn't be nearer the real one than the gap without."], "structure": {"cell": {"a": 9.674, "c": 11.141}, "sites": [["Sr", "18e", 0.3692, 0, 0.25], ["Sc", "6a", 0, 0, 0.25], ["Ir", "6b", 0, 0, 0], ["O", "36f", 0.0198, 0.1731, 0.3799]], "relaxed_in": "r²SCAN", "starting_structure": "a guess, made by putting other elements into another crystal's structure, and relaxing or resizing it with learned potentials"}, "values": {"has_imaginary_modes": false, "highest_frequency_cm-1": 638, "optical_frequencies_at_gamma_cm-1": [115, 115, 115, 119, 120, 120, 127, 127, 129, 130, 144, 144, 155, 159, 159, 171, 172, 172, 174, 174, 194, 213, 215, 215, 220, 254, 255, 255, 255, 271, 271, 273, 284, 314, 314, 337, 337, 355, 355, 366, 366, 377, 377, 385, 385, 394, 398, 398, 415, 470, 506, 506, 514, 514, 548, 557, 557, 575, 575, 601, 601, 603, 624], "highest_longitudinal_frequency_at_gamma_cm-1": 638, "frequencies_at_zone_boundary_cm-1": {"q = (1/2, 0, 1/2)": [71, 71, 82, 82, 114, 114, 121, 121, 132, 132, 139, 139, 141, 141, 142, 142, 148, 148, 161, 161, 182, 182, 186, 186, 202, 202, 221, 221, 227, 227, 272, 272, 284, 284, 289, 289, 324, 324, 333, 333, 351, 351, 366, 366, 376, 376, 386, 386, 387, 387, 432, 432, 490, 490, 526, 526, 532, 532, 560, 560, 591, 591, 613, 613, 619, 619], "q = (0, 1/2, 1)": [80, 91, 98, 101, 105, 113, 115, 119, 125, 132, 133, 139, 141, 143, 144, 150, 160, 161, 163, 168, 170, 178, 189, 189, 191, 194, 208, 235, 237, 250, 258, 259, 262, 272, 277, 293, 298, 317, 332, 336, 341, 365, 370, 373, 373, 375, 379, 393, 401, 406, 408, 461, 475, 493, 512, 518, 533, 560, 564, 570, 578, 600, 601, 609, 618, 630], "q = (0, 0, 3/2)": [113, 113, 113, 113, 117, 117, 123, 123, 123, 123, 132, 132, 141, 141, 141, 141, 161, 161, 161, 161, 163, 163, 178, 178, 188, 188, 221, 221, 221, 221, 278, 278, 278, 278, 284, 284, 297, 297, 338, 338, 338, 338, 375, 375, 375, 375, 400, 400, 400, 400, 416, 416, 484, 484, 548, 548, 548, 548, 555, 555, 599, 599, 599, 599, 620, 620]}, "dispersion_cm-1": {"(ζ, 0, 0)": {"ζ = 0": [0, 0, 0, 115, 115, 115, 119, 120, 120, 127, 127, 129, 130, 144, 144, 155, 159, 171, 172, 172, 172, 174, 194, 207, 213, 215, 215, 220, 254, 255, 255, 267, 271, 271, 273, 284, 314, 317, 337, 337, 355, 355, 366, 368, 377, 382, 385, 385, 394, 398, 415, 419, 470, 506, 506, 514, 518, 547, 557, 575, 575, 601, 601, 603, 624, 638], "ζ = 3/4*": [80, 89, 93, 95, 113, 115, 118, 121, 127, 129, 132, 136, 138, 146, 149, 150, 154, 162, 162, 168, 171, 179, 180, 188, 198, 199, 212, 224, 237, 241, 254, 254, 266, 277, 280, 294, 308, 313, 329, 334, 348, 354, 371, 373, 375, 378, 385, 388, 404, 407, 409, 453, 472, 494, 518, 520, 531, 564, 565, 570, 581, 593, 602, 607, 619, 628], "ζ = 3/2": [80, 91, 98, 101, 105, 113, 115, 119, 125, 132, 133, 139, 141, 143, 144, 150, 160, 161, 163, 168, 170, 178, 189, 189, 191, 194, 208, 235, 237, 250, 258, 259, 262, 272, 277, 293, 298, 317, 332, 336, 341, 365, 370, 373, 373, 375, 379, 393, 401, 406, 408, 461, 475, 493, 512, 518, 533, 560, 564, 570, 578, 600, 601, 609, 618, 630]}, "(ζ, ζ, 0)": {"ζ = 0": [0, 0, 0, 115, 115, 115, 119, 120, 120, 127, 127, 129, 130, 144, 144, 155, 159, 171, 172, 172, 172, 174, 194, 207, 213, 215, 215, 220, 254, 255, 255, 267, 271, 271, 273, 284, 314, 317, 337, 337, 355, 355, 366, 368, 377, 382, 385, 385, 394, 398, 415, 419, 470, 506, 506, 514, 518, 547, 557, 575, 575, 601, 601, 603, 624, 638], "ζ = 1/3*": [61, 72, 97, 102, 115, 116, 117, 121, 123, 129, 132, 136, 140, 140, 142, 148, 158, 159, 162, 168, 177, 186, 188, 189, 199, 200, 209, 231, 241, 253, 256, 261, 267, 275, 275, 281, 303, 328, 330, 332, 346, 363, 365, 370, 375, 377, 382, 392, 394, 406, 409, 450, 473, 499, 514, 518, 528, 558, 563, 567, 576, 599, 601, 607, 624, 631], "ζ = 1/2": [80, 91, 98, 101, 105, 113, 115, 119, 125, 132, 133, 139, 141, 143, 144, 150, 160, 161, 163, 168, 170, 178, 189, 189, 191, 194, 208, 235, 237, 250, 258, 259, 262, 272, 277, 293, 298, 317, 332, 336, 341, 365, 370, 373, 373, 375, 379, 393, 401, 406, 408, 461, 475, 493, 512, 518, 533, 560, 564, 570, 578, 600, 601, 609, 618, 630]}, "(0, 0, ζ)": {"ζ = 0": [0, 0, 0, 115, 115, 115, 120, 120, 120, 127, 127, 129, 142, 144, 144, 155, 159, 159, 171, 172, 172, 174, 174, 194, 213, 215, 215, 220, 254, 255, 255, 255, 271, 271, 284, 300, 314, 314, 337, 337, 355, 355, 366, 366, 377, 377, 385, 385, 398, 398, 415, 470, 476, 506, 514, 514, 547, 557, 557, 575, 575, 601, 601, 603, 609, 624], "ζ = 3/4*": [68, 68, 104, 110, 110, 112, 114, 114, 125, 125, 125, 133, 141, 141, 148, 153, 156, 156, 175, 175, 175, 175, 178, 178, 201, 205, 215, 215, 226, 226, 263, 277, 278, 278, 283, 308, 315, 315, 327, 327, 353, 353, 373, 373, 377, 377, 384, 384, 400, 404, 404, 463, 479, 488, 521, 521, 532, 552, 552, 587, 587, 592, 607, 607, 612, 623], "ζ = 3/2": [113, 113, 113, 113, 117, 117, 123, 123, 123, 123, 132, 132, 141, 141, 141, 141, 161, 161, 161, 161, 163, 163, 178, 178, 188, 188, 221, 221, 221, 221, 278, 278, 278, 278, 284, 284, 297, 297, 338, 338, 338, 338, 375, 375, 375, 375, 400, 400, 400, 400, 416, 416, 484, 484, 548, 548, 548, 548, 555, 555, 599, 599, 599, 599, 620, 620]}}, "density_of_states": {"bin_width_cm-1": 40, "percent_of_modes": [0, 2, 8, 16, 12, 6, 6, 6, 6, 12, 3, 2, 3, 6, 5, 6]}, "mean_frequency_cm-1": 303, "mean_frequency_by_element_cm-1": {"Sr": 147, "Sc": 297, "Ir": 187, "O": 401}, "debye_temperature_of_the_mean_frequency_K": 582, "widest_gap_cm-1": 0, "zero_point_energy_meV_per_atom": 56.4, "vibrational_free_energy_meV_per_atom": {"50 K": 56, "100 K": 54, "200 K": 44, "298 K": 25, "600 K": -71, "1000 K": -255}, "vibrational_entropy_J_per_K_mol_atoms": {"50 K": 1.3, "100 K": 5.6, "200 K": 14.7, "298 K": 22.2, "600 K": 37.7, "1000 K": 50.0}, "isochoric_heat_capacity_J_per_K_mol_atoms": {"50 K": 3.3, "100 K": 9.4, "200 K": 16.9, "298 K": 20.4, "600 K": 23.6, "1000 K": 24.4}, "isochoric_specific_heat_at_298_K_J_per_g_K": 0.376, "mean_on_site_force_constant_N_per_m": {"Sr": 124, "Sc": 265, "Ir": 579, "O": 171}, "rms_displacement_along_one_axis_at_298_K_Å": {"Sr": 0.074, "Sc": 0.064, "Ir": 0.054, "O": 0.08}, "rms_displacement_along_one_axis_at_0_K_Å": {"Sr": 0.038, "Sc": 0.039, "Ir": 0.025, "O": 0.056}, "rms_displacement_by_axis_at_298_K_Å": {"Sr": {"c": 0.076, "perpendicular to c": 0.073}, "Sc": {"c": 0.063, "perpendicular to c": 0.064}, "Ir": {"c": 0.05, "perpendicular to c": 0.055}, "O": {"c": 0.075, "perpendicular to c": 0.083}}}, "ground_state": {"method": "r²SCAN", "program": "dft", "energy_above_hull_meV_per_atom": 0, "magnetic_order": "none"}, "notes_on_the_results": {"notes": ["The zone's boundary is listed only where a wave doubles the cell. The softest mode there has 44% of its kinetic energy on Sr, 33% on Ir and 16% on O, and moves the atoms mostly perpendicular to c.", "The spectrum has no gap wider than 6 cm⁻¹."]}, "run_times": {"this_property": ["r²SCAN single point (22 atoms, 4×4×4 k-mesh): 18 s on 4 vCPUs (AMD EPYC).", "r²SCAN single point, 56 runs: from 8 s (22 atoms, 4×4×4 k-mesh) to 47 s (44 atoms, 32 k-points) on 16 vCPUs (AMD EPYC), summing to 28 min.", "r²SCAN DFPT permittivity and Born charges with their ground state (22 atoms, 54 k-points, further k-points of its own for the field's response): 18 s on 16 vCPUs (AMD EPYC).", "phonopy, phonon spectrum and thermal properties from given force constants (22 atoms): 4 s on 4 vCPUs (AMD EPYC).", "phonopy, phonon density of states from given force constants (22 atoms): 3 s on 4 vCPUs (AMD EPYC).", "phonopy, phonon dispersion from given force constants (22 atoms): 2 s on 4 vCPUs (AMD EPYC).", "Together these used 7.7 vCPU-hours."]}}